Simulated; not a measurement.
{"material": "Fm-3m Rh(110) on R-3m Ba₃V₂O₈(01-12)", "family": "metals on semiconductors and insulators", "design": {"substrate": "Ba3V2O8", "film": "Rh", "fit": 1}, "method": "One abrupt interface between two stoichiometric slabs in vacuum, at 0 K, with the film strained to the substrate. Indices are on the axes of each space group's standard setting. Each crystal was relaxed beforehand in r²SCAN+rVV10 in VASP. The learned potential PET-MAD ranked its faces and endings, and with D3 chose the arrangement, and but for magnetic metals and some other magnets set the film's thinning and inner displacements and each slab's far face, which DFT holds as they are. r²SCAN+rVV10 in our DFT code (PAW, 480 eV, dipole correction) relaxed up to 6 Å on each side of the interface, and the same atoms of each slab alone, for up to three pairs of endings. The values are those of the pair with the highest work of separation less the cost of its two cuts, which is the potential's less what the bare slabs gain in DFT. Band edges are those of the unstrained bulk crystals in HSE06, plus any spin–orbit shift from r²SCAN in VASP, lined up by the atoms' potentials in each slab's middle, and followed to the interface along any field there.", "check_against_measurements": {"summary": "The barriers were compared with published measurements on 249 pairs, whatever face was measured and with a pair's two barriers related by its measured gap, and were 0.45 eV off for electrons and 0.53 for holes (root mean square), with the largest misses on wide gaps. Their differences between two substrates under one metal beat predicting none, though for electrons only narrowly without the gaps of over 5 eV, but those between two metals on one substrate didn't: they were 0.44 eV off against 0.38, though 70% of those measured at 0.2 eV or more had the right sign. The works were compared with those of 62 pairs, mostly from liquid drops on ceramics or glass and then raised by 28% (the median by which the solid metals' calculated surface energies exceed their liquids' measured surface tensions), and were 0.76 J/m² too high on average, most of all on nitrides, SiC and diamond, and their differences were worse than predicting none (1.04 against 0.54 J/m²). The dipole is unchecked. Where two metals' barriers were calculated to differ by 0.65 eV or more, the measured difference was typically a third of that, so a ranking of metals is the calculation's, and may not hold in real contacts. The 25 electron barriers that were calculated at 0.6 eV or less, with 1.5 eV or more for holes, were 0.5 eV too low on average. About a fifth of the library was added after this comparison: most of its magnets, ordered alloys and semimetals, every crystal of over 24 atoms, and those with Pr, Nd or a noble gas. Eleven electron barriers with those metals, seven of them Cr's, were then 0.77 eV off, or 0.43 without Cr on BN, which was 2.2 eV too low. Three more were stopped unfinished.", "properties": {"electron barrier": {"bar": "missed, with an error in a change of substrate of 0.63 eV, against a bar of 0.40 and 1.31 for predicting no change", "least_change_taken_as_resolved": "0.65 eV"}, "hole barrier": {"bar": "missed, with an error in a change of substrate of 0.80 eV, against a bar of 0.40 and 1.71 for predicting no change", "least_change_taken_as_resolved": "0.8 eV"}}, "failed": {"a barrier's change between two metals on one substrate": "an error of 0.44 eV, against a bar of 0.40 and 0.38 for predicting no change", "work of separation": "an error in a change of 1.04 J/m², against a bar of 0.45 and 0.54 for predicting no change"}}, "known_limit": "Against measurements of liquid metals on crystals with a gap, this method's works of separation did worse than predicting no change. They are those of ideal, clean faces, and can be many times the measured ones, above all on diamond, SiC and nitrides. Our DFT code often warns that a k-mesh, which is shifted off Γ, lacks the crystal's symmetry. For 107 bulk crystals with that warning, the HSE06 gaps were within 0.1 eV of VASP's. Its effect on the slabs is untested.", "warnings": ["Nothing tests how far the two crystals would react in time, or whether this interface could be grown. Other faces, endings or oxygen contents can give very different values."], "substrate": {"formula": "Ba3V2O8", "space_group": "R-3m", "lattice_lengths_A": [5.751, 5.751, 21.286], "face": "(01-12)", "cells_in_the_ending": 1, "outer_planes_before_relaxing": "BaO, O at 0.5 Å, V at 1.2 Å, BaO₄ at 2.1 Å", "on_the_relaxed_bare_face": "each element's outermost atom lies at a depth of 0.0 Å for O, 0.5 Å for Ba and 1.3 Å for V", "hse06_gap_eV": 5.34, "r2scan_rvv10_gap_without_spin_orbit_coupling_eV": 4.16, "spin_orbit_coupling_included": true, "bare_ionisation_energy_eV": 6.83, "bare_electron_affinity_eV": 1.49}, "film": {"formula": "Rh", "space_group": "Fm-3m", "lattice_lengths_A": [3.795, 3.795, 3.795], "face": "(110)", "cells_in_the_ending": 1, "outer_planes_before_relaxing": "Rh, Rh at 1.3 Å, Rh at 2.7 Å", "note": "The lattice lengths are the unstrained crystal's, and the bare levels the strained film's.", "bare_work_function_eV": 4.53}, "fit": "9 cells of Rh(110) on 2 of Ba₃V₂O₈(01-12), with [1-1-4] along [01-1-1], in 90.1 Å² and 185 atoms; the film is strained by +1.0% and −2.7% in the plane and +1.0% along its normal", "values": {"electron_barrier_eV": 1.81, "hole_barrier_eV": 3.54, "work_of_separation_J_per_m2": 0.98, "shortest_distance_across_A": 2.04, "interface_dipole_eV": 1.23}, "standard_errors": {}, "definitions": {"electron_barrier_eV": "The substrate's conduction edge less the Fermi level.", "hole_barrier_eV": "The Fermi level less the substrate's valence edge.", "work_of_separation_J_per_m2": "The energy to part the interface into two relaxed slabs, with the film still strained.", "shortest_distance_across_A": "The shortest distance between an atom of the substrate and one of the film.", "interface_dipole_eV": "How far joining raises the film's levels against the substrate's, from where a common vacuum level puts them."}, "search": ["the learned potential PET-MAD, with D3's dispersion, relaxed 32 placings, and has a work of separation of 0.97 J/m² for this one", "Ba₃V₂O₈ ends, before relaxing and in one cell of its face, in BaO, O at 0.5 Å, V at 1.2 Å, BaO₄ at 2.1 Å"], "other_endings": [], "bonding": "shortest distance across 2.04 Å (Rh–O, the film's atom first); contacts within 1.17 times their covalent radii and 0.7 Å of both atoms' shortest: Rh–O 4.4 per nm² at 2.04–2.23 Å, Rh–Ba 3.3 per nm² at 2.64–3.25 Å", "structure": {"cell_A": [[0.0, 7.834, 0.0], [-11.502, 0.0, 0.0], [0.0, 0.0, 44.8]], "symbols": "O Ba O V O O Ba O O V O Ba O O Ba O V O O Ba O O V O Ba O O Ba O V O O Ba O O V O Ba O O Ba O V O O Ba O O V O Ba O O Ba O V O O Ba O O V O Ba O O Ba O V O O Ba O O V O Ba O O Ba O V O O Ba O O V O Ba O O Ba O V O O Ba O O V O Ba O Rh Rh Rh Rh Rh Rh Rh Rh Rh Rh Rh Rh Rh Rh Rh Rh Rh Rh Rh Rh Rh Rh Rh Rh Rh Rh Rh Rh Rh Rh Rh Rh Rh Rh Rh Rh Rh Rh Rh Rh Rh Rh Rh Rh Rh Rh Rh Rh Rh Rh Rh Rh Rh Rh Rh Rh Rh Rh Rh Rh Rh Rh Rh Rh Rh Rh Rh Rh Rh Rh Rh Rh Rh Rh Rh Rh Rh Rh Rh Rh Rh", "substrate_atoms": 104, "positions_from_the_learned_potential_A": [[-5.76, 6.18, 7.22], [-2.88, 5.49, 7.79], [-5.78, 1.03, 8.03], [-5.76, 7.28, 8.51], [-4.29, 3.85, 9.32], [-1.46, 3.85, 9.32], [-2.87, 1.53, 9.55], [-1.45, 7.01, 9.48], [-4.3, 7.02, 9.46], [-5.75, 3.64, 10.19], [-11.5, 2.11, 10.95], [-2.87, 5.39, 11.3], [-5.75, 4.82, 11.44], [-2.88, 0.28, 11.87], [-5.75, 7.56, 12.03], [-2.87, 3.01, 12.37], [-2.88, 1.48, 13.1], [-1.48, 5.93, 13.79], [-4.27, 5.93, 13.79], [-5.75, 3.61, 13.93], [-4.27, 1.3, 14.08], [-1.48, 1.3, 14.08], [-2.88, 5.74, 14.77], [-2.88, 4.2, 15.49], [-0.0, 7.49, 15.78], [-2.88, 6.95, 15.99], [-5.75, 2.38, 16.39], [-2.88, 1.84, 16.59], [-5.75, 5.14, 16.89], [-5.75, 3.59, 17.61], [-4.35, 0.2, 18.3], [-1.4, 0.2, 18.3], [-2.88, 5.72, 18.44], [-1.4, 3.41, 18.59], [-4.35, 3.41, 18.59], [-5.75, 0.02, 19.28], [-11.5, 6.32, 20.01], [-2.88, 1.77, 20.28], [-5.78, 1.2, 20.53], [-2.83, 4.5, 20.87], [-5.77, 3.96, 21.03], [-2.74, 7.23, 21.37], [-2.84, 5.69, 22.1], [-1.5, 2.13, 22.91], [-4.29, 2.36, 22.76], [-5.67, 7.83, 22.95], [-4.34, 5.55, 22.92], [-1.44, 5.44, 23.04], [-2.98, 1.99, 23.8], [-3.25, 0.43, 24.34], [-0.1, 3.8, 24.6], [-2.95, 3.2, 25.06], [-0.01, 6.18, 7.22], [-8.63, 5.49, 7.79], [-0.03, 1.03, 8.03], [-0.01, 7.28, 8.51], [-10.04, 3.85, 9.32], [-7.21, 3.85, 9.32], [-8.62, 1.53, 9.55], [-7.2, 7.01, 9.48], [-10.05, 7.02, 9.46], [-11.5, 3.64, 10.19], [-5.75, 2.11, 10.95], [-8.62, 5.39, 11.3], [-0.0, 4.82, 11.44], [-8.63, 0.28, 11.87], [-11.5, 7.56, 12.03], [-8.62, 3.01, 12.37], [-8.63, 1.48, 13.1], [-7.23, 5.93, 13.79], [-10.03, 5.93, 13.79], [0.0, 3.61, 13.93], [-10.03, 1.3, 14.08], [-7.23, 1.3, 14.08], [-8.63, 5.74, 14.77], [-8.63, 4.2, 15.49], [-5.75, 7.49, 15.78], [-8.63, 6.95, 15.99], [0.0, 2.38, 16.39], [-8.63, 1.84, 16.59], [-11.5, 5.14, 16.89], [0.0, 3.59, 17.61], [-10.1, 0.2, 18.3], [-7.15, 0.2, 18.3], [-8.63, 5.72, 18.44], [-7.15, 3.41, 18.59], [-10.1, 3.41, 18.59], [0.0, 0.02, 19.28], [-5.75, 6.31, 19.98], [-8.61, 1.74, 20.36], [-11.47, 1.23, 20.51], [-8.63, 4.49, 20.94], [-0.01, 3.94, 21.04], [-8.79, 7.25, 21.51], [-8.67, 5.69, 22.18], [-7.23, 2.22, 23.07], [-9.99, 2.04, 23.24], [-0.03, 7.7, 22.8], [-10.1, 5.41, 23.07], [-7.19, 5.58, 23.03], [-8.55, 2.1, 24.16], [-8.34, 0.69, 25.22], [-5.67, 4.15, 24.55], [-8.58, 3.52, 25.09], [-0.7, 1.68, 37.58], [-1.34, 3.86, 36.36], [-3.26, 2.56, 34.99], [-1.34, 3.86, 33.61], [-0.7, 1.69, 32.31], [-1.34, 3.86, 30.98], [-0.7, 1.7, 29.61], [-1.33, 3.86, 28.21], [-0.71, 1.62, 27.0], [-3.25, 2.55, 37.58], [-3.89, 4.73, 36.36], [-5.81, 3.43, 34.99], [-3.9, 4.73, 33.61], [-3.26, 2.56, 32.31], [-3.9, 4.73, 30.97], [-3.26, 2.57, 29.57], [-3.89, 4.74, 28.21], [-3.25, 2.54, 26.96], [-1.98, 6.04, 37.58], [-2.62, 0.38, 36.36], [-4.53, 6.91, 34.99], [-2.62, 0.38, 33.61], [-1.98, 6.04, 32.31], [-2.62, 0.38, 30.98], [-1.98, 6.03, 29.59], [-2.63, 0.39, 28.27], [-1.96, 6.08, 27.0], [-5.81, 3.42, 37.58], [-6.45, 5.6, 36.36], [-8.37, 4.3, 34.99], [-6.45, 5.6, 33.61], [-5.81, 3.43, 32.31], [-6.46, 5.61, 30.97], [-5.82, 3.43, 29.64], [-6.44, 5.64, 28.18], [-5.83, 3.38, 27.12], [-4.53, 6.91, 37.58], [-5.17, 1.25, 36.36], [-7.09, 7.78, 34.99], [-5.17, 1.25, 33.61], [-4.53, 6.91, 32.31], [-5.17, 1.25, 30.97], [-4.54, 6.89, 29.58], [-5.16, 1.22, 28.26], [-4.5, 6.94, 26.96], [-8.37, 4.29, 37.58], [-9.01, 6.47, 36.36], [-10.92, 5.17, 34.99], [-9.01, 6.47, 33.61], [-8.37, 4.3, 32.31], [-9.0, 6.48, 30.97], [-8.36, 4.3, 29.56], [-8.98, 6.47, 28.26], [-8.38, 4.29, 26.96], [-7.09, 7.78, 37.58], [-7.73, 2.12, 36.36], [-9.65, 0.82, 34.99], [-7.73, 2.12, 33.61], [-7.09, 7.78, 32.31], [-7.74, 2.12, 30.97], [-7.08, 7.79, 29.56], [-7.77, 2.11, 28.27], [-7.09, 7.8, 26.89], [-10.92, 5.17, 37.58], [-0.06, 7.34, 36.36], [-1.98, 6.04, 34.99], [-0.06, 7.34, 33.61], [-10.92, 5.17, 32.31], [-0.06, 7.34, 30.98], [-10.92, 5.16, 29.62], [-0.05, 7.37, 28.28], [-10.91, 5.25, 27.06], [-9.64, 0.81, 37.58], [-10.28, 2.99, 36.36], [-0.7, 1.69, 34.99], [-10.29, 2.99, 33.61], [-9.65, 0.82, 32.31], [-10.28, 2.99, 30.97], [-9.66, 0.82, 29.58], [-10.31, 2.98, 28.2], [-9.66, 0.77, 26.91]], "relaxed_positions_A": [[-5.76, 6.18, 7.22], [-2.88, 5.49, 7.79], [-5.78, 1.03, 8.03], [-5.76, 7.28, 8.51], [-4.29, 3.85, 9.32], [-1.46, 3.85, 9.32], [-2.87, 1.53, 9.55], [-1.45, 7.01, 9.48], [-4.3, 7.02, 9.46], [-5.75, 3.64, 10.19], [-11.5, 2.11, 10.95], [-2.87, 5.39, 11.3], [-5.75, 4.82, 11.44], [-2.88, 0.28, 11.87], [-5.75, 7.56, 12.03], [-2.87, 3.01, 12.37], [-2.88, 1.48, 13.1], [-1.48, 5.93, 13.79], [-4.27, 5.93, 13.79], [-5.75, 3.61, 13.93], [-4.27, 1.3, 14.08], [-1.48, 1.3, 14.08], [-2.88, 5.74, 14.77], [-2.88, 4.2, 15.49], [0.0, 7.49, 15.78], [-2.88, 6.95, 15.99], [-5.75, 2.38, 16.39], [-2.88, 1.84, 16.59], [-5.75, 5.14, 16.89], [-5.75, 3.59, 17.61], [-4.35, 0.2, 18.3], [-1.4, 0.2, 18.3], [-2.88, 5.72, 18.44], [-1.4, 3.41, 18.59], [-4.35, 3.41, 18.59], [-5.75, 0.02, 19.28], [-11.49, 6.31, 19.98], [-2.88, 1.77, 20.29], [-5.78, 1.2, 20.52], [-2.83, 4.47, 20.86], [-5.78, 3.96, 21.05], [-2.75, 7.19, 21.29], [-2.85, 5.68, 22.07], [-1.5, 2.15, 22.85], [-4.3, 2.35, 22.71], [-5.69, 7.83, 22.95], [-4.35, 5.54, 22.89], [-1.44, 5.43, 23.01], [-2.98, 1.97, 23.74], [-3.23, 0.39, 24.24], [-0.11, 3.8, 24.64], [-2.99, 3.14, 25.02], [-0.01, 6.18, 7.22], [-8.63, 5.49, 7.79], [-0.03, 1.03, 8.03], [-0.01, 7.28, 8.51], [-10.04, 3.85, 9.32], [-7.21, 3.85, 9.32], [-8.62, 1.53, 9.55], [-7.2, 7.01, 9.48], [-10.05, 7.02, 9.46], [-11.5, 3.64, 10.19], [-5.75, 2.11, 10.95], [-8.62, 5.39, 11.3], [0.0, 4.82, 11.44], [-8.63, 0.28, 11.87], [-11.5, 7.56, 12.03], [-8.62, 3.01, 12.37], [-8.63, 1.48, 13.1], [-7.23, 5.93, 13.79], [-10.03, 5.93, 13.79], [0.0, 3.61, 13.93], [-10.03, 1.3, 14.08], [-7.23, 1.3, 14.08], [-8.63, 5.74, 14.77], [-8.63, 4.2, 15.49], [-5.75, 7.49, 15.78], [-8.63, 6.95, 15.99], [0.0, 2.38, 16.39], [-8.63, 1.84, 16.59], [-11.5, 5.14, 16.89], [0.0, 3.59, 17.61], [-10.1, 0.2, 18.3], [-7.15, 0.2, 18.3], [-8.63, 5.72, 18.44], [-7.15, 3.41, 18.59], [-10.1, 3.41, 18.59], [0.0, 0.02, 19.28], [-5.76, 6.3, 19.96], [-8.63, 1.75, 20.41], [-11.47, 1.22, 20.51], [-8.64, 4.48, 20.93], [-0.0, 3.93, 21.08], [-8.77, 7.23, 21.47], [-8.67, 5.68, 22.17], [-7.22, 2.24, 23.03], [-9.99, 2.09, 23.17], [-0.04, 7.7, 22.85], [-10.1, 5.41, 23.06], [-7.18, 5.56, 23.01], [-8.55, 2.13, 24.12], [-8.35, 0.72, 25.16], [-5.64, 4.12, 24.55], [-8.56, 3.57, 25.05], [-0.69, 1.73, 37.59], [-1.33, 3.91, 36.37], [-3.25, 2.61, 35.0], [-1.33, 3.91, 33.62], [-0.69, 1.73, 32.32], [-1.34, 3.91, 30.98], [-0.7, 1.75, 29.63], [-1.31, 3.91, 28.22], [-0.69, 1.66, 27.02], [-3.24, 2.6, 37.59], [-3.89, 4.78, 36.37], [-5.8, 3.48, 35.0], [-3.89, 4.78, 33.62], [-3.25, 2.6, 32.32], [-3.88, 4.78, 30.97], [-3.25, 2.61, 29.58], [-3.88, 4.79, 28.23], [-3.22, 2.6, 26.97], [-1.97, 6.08, 37.59], [-2.61, 0.43, 36.37], [-4.52, 6.96, 35.0], [-2.61, 0.43, 33.62], [-1.97, 6.09, 32.32], [-2.61, 0.43, 30.98], [-1.96, 6.09, 29.6], [-2.61, 0.44, 28.28], [-1.96, 6.13, 27.0], [-5.8, 3.47, 37.59], [-6.44, 5.65, 36.37], [-8.36, 4.35, 35.0], [-6.44, 5.65, 33.62], [-5.8, 3.47, 32.32], [-6.45, 5.66, 30.96], [-5.81, 3.48, 29.63], [-6.44, 5.68, 28.2], [-5.82, 3.43, 27.1], [-4.52, 6.95, 37.59], [-5.16, 1.3, 36.37], [-7.08, 7.83, 35.0], [-5.17, 1.3, 33.62], [-4.53, 6.96, 32.32], [-5.17, 1.3, 30.97], [-4.52, 6.94, 29.58], [-5.15, 1.27, 28.27], [-4.48, 6.98, 26.98], [-8.36, 4.34, 37.59], [-9.0, 6.52, 36.37], [-10.91, 5.22, 35.0], [-9.0, 6.52, 33.62], [-8.36, 4.34, 32.32], [-8.99, 6.52, 30.97], [-8.36, 4.34, 29.57], [-8.97, 6.51, 28.27], [-8.38, 4.32, 26.95], [-7.08, 7.82, 37.59], [-7.72, 2.17, 36.37], [-9.64, 0.86, 35.0], [-7.72, 2.17, 33.62], [-7.08, 7.83, 32.32], [-7.73, 2.17, 30.97], [-7.07, 7.84, 29.56], [-7.76, 2.16, 28.29], [-7.13, 7.87, 26.9], [-10.91, 5.21, 37.59], [-0.05, 7.39, 36.37], [-1.97, 6.09, 35.0], [-0.05, 7.39, 33.62], [-10.92, 5.22, 32.32], [-0.05, 7.39, 30.97], [-10.91, 5.21, 29.62], [-0.04, 7.41, 28.29], [-10.91, 5.3, 27.04], [-9.63, 0.86, 37.59], [-10.28, 3.04, 36.37], [-0.69, 1.74, 35.0], [-10.28, 3.04, 33.62], [-9.64, 0.86, 32.32], [-10.27, 3.03, 30.97], [-9.65, 0.86, 29.58], [-10.3, 3.04, 28.21], [-9.63, 0.83, 26.91]], "largest_force_eV_per_A": 0.055}, "run_times": ["structure search with the learned potential PET-MAD and D3 (185 atoms): 516 s on 16 vCPUs (AMD EPYC).", "r²SCAN+rVV10 potentials and edges of a bulk crystal in our DFT code (13 atoms): 6 s on 16 vCPUs (AMD EPYC).", "HSE06 band edges of a bulk crystal in our DFT code (13 atoms): 21 s on 16 vCPUs (AMD EPYC).", "r²SCAN+rVV10 relaxation of a slab in our DFT code, 3 runs (81 to 185 atoms): 24 to 1,208 s each on 16 vCPUs (AMD EPYC).", "r²SCAN+rVV10 single point of a slab in our DFT code (185 atoms): 418 s on 60 vCPUs (AMD EPYC).", "r²SCAN+rVV10 single point of a slab in our DFT code, 2 runs (81 to 104 atoms): 56 to 77 s each on 16 vCPUs (AMD EPYC, Intel Xeon)."]}